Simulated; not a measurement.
{"material": "Pnma Ca₂Sn(100) on P2/c NiWO₄(010)", "family": "junctions of semiconductors and insulators", "design": {"substrate": "NiWO4", "film": "Ca2Sn", "fit": 1}, "method": "One abrupt interface between two stoichiometric slabs in vacuum, at 0 K, with the film strained to the substrate. Indices are on the axes of each space group's standard setting. Each crystal was relaxed beforehand in r²SCAN+rVV10 in VASP. The learned potential PET-MAD ranked its faces and endings, and with D3 chose the arrangement, and but for magnetic metals and some other magnets set the film's thinning and inner displacements and each slab's far face, which DFT holds as they are. r²SCAN+rVV10 in our DFT code (PAW, 480 eV, dipole correction) relaxed up to 6 Å on each side of the interface, and the same atoms of each slab alone, for up to three pairs of endings. The values are those of the pair with the highest work of separation less the cost of its two cuts, which is the potential's less what the bare slabs gain in DFT. Band edges are those of the unstrained bulk crystals in HSE06, plus any spin–orbit shift from r²SCAN in VASP, lined up by the atoms' potentials in each slab's middle, and followed to the interface along any field there.", "check_against_measurements": {"summary": "The valence offsets were compared with published measurements on 103 pairs, whatever face was measured, and the conduction offsets on 40, many of them derived from measured gaps. They were 0.91 and 0.93 eV off (root mean square). Half of the valence offsets were within 0.38 eV, but 19 missed by over 1 eV, and the worst by 3.9 eV. Sorted afterwards, those with a face that is said to be made neutral by a partly filled plane, or with a warning of a field, did no better than predicting no change, and those with a gap of over 6 eV were about 1.2 eV off. The work and the dipole are unchecked. About a fifth of the library was added after this comparison: most of its magnets, ordered alloys and semimetals, every crystal of over 24 atoms, and those with Pr, Nd or a noble gas.", "properties": {"valence offset": {"bar": "missed, with a mean error in a change of 0.92 eV, against a bar of 0.35 and 1.76 for predicting no change", "least_change_taken_as_resolved": "0.95 eV"}, "conduction offset": {"bar": "missed, with a mean error in a change of 0.70 eV, against a bar of 0.35 and 1.42 for predicting no change", "least_change_taken_as_resolved": "0.95 eV"}}}, "warnings": ["HSE06 can miss a magnet's gap by over 1 eV. It makes those of iron(III)'s and chromium(III)'s oxides too wide, and those of manganese(II)'s compounds too narrow.", "Nothing tests how far the two crystals would react in time, or whether this interface could be grown. Other faces, endings or oxygen contents can give very different values."], "caution": "Some of these results are doubtful; see the notes after them.", "substrate": {"formula": "NiWO4", "space_group": "P2/c", "lattice_lengths_A": [4.557, 5.634, 4.89], "face": "(010)", "cells_in_the_ending": 1, "outer_planes_before_relaxing": "Ni₂O₄, W₂ at 1.1 Å, O₄ at 1.5 Å, O₄ at 2.7 Å", "on_the_relaxed_bare_face": "each element's outermost atom lies at a depth of 0.0 Å for O, 0.4 Å for Ni and 1.1 Å for W", "hse06_gap_eV": 3.89, "r2scan_rvv10_gap_without_spin_orbit_coupling_eV": 2.11, "spin_orbit_coupling_included": false, "bare_ionisation_energy_eV": 7.55, "bare_electron_affinity_eV": 3.67}, "film": {"formula": "Ca2Sn", "space_group": "Pnma", "lattice_lengths_A": [7.907, 5.04, 9.531], "face": "(100)", "cells_in_the_ending": 1, "outer_planes_before_relaxing": "Ca, Ca at 1.1 Å, Sn₂ at 1.8 Å, Ca at 2.5 Å", "on_the_relaxed_bare_face": "each element's outermost atom lies at a depth of 0.0 Å for Ca and 1.1 Å for Sn", "note": "The lattice lengths are the unstrained crystal's, and the bare levels the strained film's.", "hse06_gap_eV": 0.38, "r2scan_rvv10_gap_without_spin_orbit_coupling_eV": 0.31, "spin_orbit_coupling_included": true, "bare_ionisation_energy_eV": 2.02, "bare_electron_affinity_eV": 1.64}, "fit": "1 cell of Ca₂Sn(100) on 1 of NiWO₄(010), with [010] along [001], in 44.6 Å² and 132 atoms; the film is strained by −3.0% and −4.4% in the plane and +3.8% along its normal", "values": {"valence_offset_eV": 3.81, "conduction_offset_eV": 0.3, "work_of_separation_J_per_m2": 1.38, "shortest_distance_across_A": 2.27, "interface_dipole_eV": -1.72, "alignment": "staggered (type II), with the lower conduction edge in NiWO₄ and the higher valence edge in Ca₂Sn"}, "standard_errors": {"valence_offset_eV": 0.2, "conduction_offset_eV": 0.2, "interface_dipole_eV": 0.2}, "definitions": {"valence_offset_eV": "The film's valence edge less the substrate's.", "conduction_offset_eV": "The film's conduction edge less the substrate's.", "work_of_separation_J_per_m2": "The energy to part the interface into two relaxed slabs, with the film still strained.", "shortest_distance_across_A": "The shortest distance between an atom of the substrate and one of the film.", "interface_dipole_eV": "How far joining raises the film's levels against the substrate's, from where a common vacuum level puts them.", "standard_errors": "Rough allowances for tied endings, a field in a slab, charge in r²SCAN's bands or a semimetal's gap on the k-mesh. They aren't statistical, and leave out the method's own error."}, "search": ["the learned potential PET-MAD, with D3's dispersion, relaxed 32 placings, and has a work of separation of 1.21 J/m² for this one", "NiWO₄ ends, before relaxing and in one cell of its face, in Ni₂O₄, W₂ at 1.1 Å, O₄ at 1.5 Å, O₄ at 2.7 Å", "Ca₂Sn ends, before relaxing and in one cell of its face, in Ca, Ca at 1.1 Å, Sn₂ at 1.8 Å, Ca at 2.5 Å", "the potential has no spin, and was given Mg in place of Ni"], "other_endings": [], "bonding": "shortest distance across 2.27 Å (Ca–O, the film's atom first); contacts within 1.17 times their covalent radii and 0.7 Å of both atoms' shortest: Ca–O 9.0 per nm² at 2.27–2.49 Å", "magnetism": ["bulk NiWO₄ is antiferromagnetic, with 1.6 µB on Ni, which came lowest from 7 collinear starts in VASP's r²SCAN before it was relaxed, by 11 meV for each magnetic atom; longer and non-collinear orders weren't tried, and the real crystal's may differ", "in our DFT code's spheres, which differ from VASP's, its magnetic atoms nearest the interface have 1.4 µB on Ni, against 1.6 µB on Ni at the bare face; inside the slab they have 1.6 µB on Ni", "NiWO₄'s cells are counted as magnetic ones, and its slab's moments needn't cancel", "NiWO₄'s edges leave out spin–orbit coupling", "with spins started as in the bulk, the joined cell has 0.1 µB, and its parts 0.0"], "moments_of_the_structures_atoms_bohr_magnetons": [-0.02, 0.02, 0.02, -0.02, 1.57, -1.57, -0.0, 0.0, -0.04, 0.04, 0.04, -0.04, 0.02, -0.02, -0.02, 0.02, 0.0, 0.0, 1.64, -1.64, 0.05, -0.05, -0.05, 0.05, -0.05, 0.05, 0.05, -0.05, 1.63, -1.63, -0.0, 0.0, -0.02, 0.02, 0.02, -0.02, 0.02, -0.02, -0.02, 0.02, -0.0, -0.0, 1.62, -1.62, 0.06, -0.06, -0.06, 0.06, -0.05, 0.05, 0.05, -0.05, 1.62, -1.62, -0.0, -0.0, -0.02, 0.02, 0.02, -0.02, 0.02, -0.02, -0.02, 0.02, -0.0, -0.0, 1.63, -1.63, 0.06, -0.06, -0.06, 0.06, -0.05, 0.06, 0.06, -0.05, 1.63, -1.62, -0.0, -0.0, -0.02, 0.02, 0.02, -0.02, 0.03, -0.02, -0.02, 0.03, -0.01, -0.01, 1.35, -1.43, 0.01, -0.02, -0.02, 0.01, 0.0, 0.0, 0.0, 0.0, 0.0, 0.0, 0.0, 0.0, 0.0, 0.0, 0.0, -0.0, 0.0, 0.0, 0.0, 0.0, 0.0, 0.0, 0.0, -0.0, 0.0, 0.0, 0.0, 0.0, -0.0, 0.0, 0.0, 0.01, 0.01, -0.02, 0.01, 0.02, 0.13, -0.08, 0.0, -0.0], "structure": {"cell_A": [[4.89, 0.0, 0.0], [-0.04, 9.114, 0.0], [0.0, 0.0, 60.48]], "symbols": "O O O O Ni Ni W W O O O O O O O O W W Ni Ni O O O O O O O O Ni Ni W W O O O O O O O O W W Ni Ni O O O O O O O O Ni Ni W W O O O O O O O O W W Ni Ni O O O O O O O O Ni Ni W W O O O O O O O O W W Ni Ni O O O O Ca Ca Sn Sn Ca Ca Ca Ca Sn Sn Ca Ca Ca Ca Sn Sn Ca Ca Ca Ca Sn Sn Ca Ca Ca Ca Sn Sn Ca Ca Ca Ca Sn Sn Ca Ca", "substrate_atoms": 96, "positions_from_the_learned_potential_A": [[4.53, 5.73, 6.78], [2.75, 7.94, 6.77], [4.55, 1.18, 6.78], [2.77, 3.38, 6.78], [1.18, 9.11, 7.28], [1.2, 4.56, 7.28], [3.64, 6.83, 7.86], [3.66, 2.28, 7.86], [2.14, 5.81, 8.38], [0.24, 7.86, 8.38], [2.16, 1.26, 8.38], [0.26, 3.3, 8.38], [2.7, 7.86, 9.56], [4.57, 5.82, 9.56], [2.72, 3.3, 9.56], [4.59, 1.26, 9.56], [1.19, 6.84, 10.03], [1.21, 2.28, 10.03], [3.63, 9.11, 10.88], [3.65, 4.55, 10.88], [0.43, 8.0, 11.15], [1.95, 5.67, 11.15], [0.45, 3.45, 11.15], [1.97, 1.11, 11.15], [4.4, 5.65, 12.56], [2.87, 8.02, 12.56], [4.42, 1.09, 12.56], [2.89, 3.46, 12.56], [1.18, 9.11, 12.76], [1.2, 4.56, 12.76], [3.64, 6.84, 13.69], [3.66, 2.28, 13.69], [2.07, 5.82, 14.09], [0.31, 7.85, 14.09], [2.09, 1.26, 14.09], [0.33, 3.29, 14.09], [2.76, 7.85, 15.31], [4.52, 5.82, 15.31], [2.78, 3.29, 15.31], [4.54, 1.26, 15.31], [1.19, 6.84, 15.71], [1.21, 2.28, 15.71], [3.67, 0.0, 16.63], [3.65, 4.56, 16.63], [0.43, 8.02, 16.84], [1.96, 5.65, 16.84], [0.45, 3.46, 16.84], [1.98, 1.09, 16.84], [4.4, 5.65, 18.2], [2.87, 8.02, 18.2], [4.42, 1.09, 18.2], [2.89, 3.46, 18.2], [1.18, 9.11, 18.4], [1.2, 4.56, 18.4], [3.64, 6.84, 19.32], [3.66, 2.28, 19.32], [2.07, 5.82, 19.72], [0.31, 7.85, 19.72], [2.09, 1.26, 19.72], [0.33, 3.29, 19.72], [2.76, 7.85, 20.94], [4.52, 5.82, 20.94], [2.78, 3.29, 20.94], [4.54, 1.26, 20.94], [1.19, 6.84, 21.35], [1.21, 2.28, 21.35], [3.67, 0.0, 22.27], [3.65, 4.56, 22.27], [0.43, 8.02, 22.47], [1.96, 5.65, 22.47], [0.45, 3.46, 22.47], [1.98, 1.09, 22.47], [4.38, 5.66, 23.92], [2.88, 8.0, 23.92], [4.42, 1.11, 23.93], [2.92, 3.45, 23.93], [1.22, 0.01, 24.08], [1.2, 4.55, 24.05], [3.59, 6.8, 25.02], [3.71, 2.31, 25.04], [2.03, 5.83, 25.44], [0.25, 7.86, 25.48], [2.16, 1.26, 25.5], [0.37, 3.29, 25.46], [2.67, 7.87, 26.68], [4.47, 5.8, 26.68], [2.81, 3.31, 26.7], [4.63, 1.25, 26.7], [1.12, 6.86, 27.04], [1.29, 2.25, 27.08], [3.63, 9.11, 27.82], [3.65, 4.56, 28.02], [0.29, 7.87, 28.31], [1.95, 5.73, 28.19], [0.46, 3.39, 28.23], [2.13, 1.24, 28.34], [3.64, 0.54, 53.71], [3.63, 4.29, 53.39], [1.19, 2.4, 52.6], [3.61, 6.96, 52.02], [1.16, 8.61, 51.34], [1.18, 5.1, 50.49], [3.64, 1.88, 50.0], [3.62, 7.41, 48.92], [1.17, 9.08, 48.18], [3.63, 4.52, 48.05], [1.19, 2.86, 47.3], [1.17, 6.41, 46.26], [3.64, 0.61, 45.87], [3.63, 4.16, 44.84], [1.18, 2.5, 44.08], [3.61, 7.06, 43.95], [1.16, 8.72, 43.19], [1.18, 5.17, 42.15], [3.64, 1.85, 41.77], [3.62, 7.42, 40.73], [1.17, 9.08, 39.98], [3.63, 4.52, 39.85], [1.19, 2.86, 39.09], [1.17, 6.41, 38.05], [3.64, 0.61, 37.66], [3.63, 4.16, 36.63], [1.18, 2.5, 35.87], [3.61, 7.06, 35.75], [1.16, 8.72, 35.0], [1.18, 5.08, 33.79], [3.66, 1.94, 33.36], [3.6, 7.49, 32.59], [1.2, 0.08, 31.93], [3.63, 4.58, 31.37], [1.23, 2.68, 30.29], [1.15, 6.5, 30.18]], "relaxed_positions_A": [[4.53, 5.73, 6.78], [2.75, 7.94, 6.77], [4.55, 1.18, 6.78], [2.77, 3.38, 6.78], [1.18, 9.11, 7.28], [1.2, 4.56, 7.28], [3.64, 6.83, 7.86], [3.66, 2.28, 7.86], [2.14, 5.81, 8.38], [0.24, 7.86, 8.38], [2.16, 1.26, 8.38], [0.26, 3.3, 8.38], [2.7, 7.86, 9.56], [4.57, 5.82, 9.56], [2.72, 3.3, 9.56], [4.59, 1.26, 9.56], [1.19, 6.84, 10.03], [1.21, 2.28, 10.03], [3.63, 9.11, 10.88], [3.65, 4.55, 10.88], [0.43, 8.0, 11.15], [1.95, 5.67, 11.15], [0.45, 3.45, 11.15], [1.97, 1.11, 11.15], [4.4, 5.65, 12.56], [2.87, 8.02, 12.56], [4.42, 1.09, 12.56], [2.89, 3.46, 12.56], [1.18, 9.11, 12.76], [1.2, 4.56, 12.76], [3.64, 6.84, 13.69], [3.66, 2.28, 13.69], [2.07, 5.82, 14.09], [0.31, 7.85, 14.09], [2.09, 1.26, 14.09], [0.33, 3.29, 14.09], [2.76, 7.85, 15.31], [4.52, 5.82, 15.31], [2.78, 3.29, 15.31], [4.54, 1.26, 15.31], [1.19, 6.84, 15.71], [1.21, 2.28, 15.71], [3.67, 0.0, 16.63], [3.65, 4.56, 16.63], [0.43, 8.02, 16.84], [1.96, 5.65, 16.84], [0.45, 3.46, 16.84], [1.98, 1.09, 16.84], [4.4, 5.65, 18.2], [2.87, 8.02, 18.2], [4.42, 1.09, 18.2], [2.89, 3.46, 18.2], [1.18, 9.11, 18.4], [1.2, 4.56, 18.4], [3.64, 6.84, 19.32], [3.66, 2.28, 19.32], [2.07, 5.82, 19.72], [0.31, 7.85, 19.72], [2.09, 1.26, 19.72], [0.33, 3.29, 19.72], [2.76, 7.85, 20.94], [4.52, 5.82, 20.94], [2.78, 3.29, 20.94], [4.54, 1.26, 20.94], [1.19, 6.84, 21.35], [1.21, 2.28, 21.35], [3.67, 0.0, 22.27], [3.65, 4.56, 22.27], [0.43, 8.02, 22.47], [1.96, 5.65, 22.47], [0.45, 3.46, 22.47], [1.98, 1.09, 22.47], [4.4, 5.66, 23.84], [2.87, 8.01, 23.86], [4.42, 1.11, 23.87], [2.9, 3.46, 23.85], [1.22, 0.01, 24.05], [1.2, 4.55, 24.03], [3.61, 6.81, 24.98], [3.68, 2.31, 24.99], [2.05, 5.81, 25.36], [0.29, 7.86, 25.39], [2.12, 1.26, 25.41], [0.35, 3.3, 25.38], [2.7, 7.88, 26.6], [4.49, 5.8, 26.6], [2.8, 3.32, 26.62], [4.6, 1.24, 26.62], [1.15, 6.85, 26.97], [1.26, 2.26, 27.01], [3.62, 9.11, 27.86], [3.64, 4.55, 28.08], [0.3, 7.87, 28.22], [2.0, 5.73, 28.12], [0.41, 3.39, 28.16], [2.11, 1.24, 28.25], [3.63, 0.54, 53.64], [3.63, 4.29, 53.32], [1.19, 2.41, 52.53], [3.61, 6.96, 51.95], [1.16, 8.62, 51.27], [1.18, 5.1, 50.42], [3.64, 1.88, 49.93], [3.62, 7.41, 48.85], [1.17, 9.08, 48.12], [3.63, 4.52, 47.99], [1.19, 2.87, 47.23], [1.17, 6.42, 46.19], [3.64, 0.62, 45.8], [3.63, 4.16, 44.77], [1.18, 2.51, 44.01], [3.61, 7.07, 43.89], [1.16, 8.72, 43.12], [1.18, 5.17, 42.09], [3.64, 1.86, 41.7], [3.62, 7.42, 40.66], [1.17, 9.08, 39.91], [3.63, 4.52, 39.78], [1.19, 2.87, 39.02], [1.17, 6.42, 37.98], [3.64, 0.62, 37.6], [3.63, 4.16, 36.56], [1.18, 2.51, 35.8], [3.61, 7.07, 35.68], [1.16, 8.73, 34.99], [1.18, 5.08, 33.77], [3.66, 1.97, 33.35], [3.6, 7.47, 32.52], [1.2, 0.08, 31.92], [3.63, 4.57, 31.22], [1.26, 2.61, 30.15], [1.12, 6.53, 30.06]], "largest_force_eV_per_A": 0.059}, "notes_on_the_results": {"warnings": ["The slab of NiWO₄ carries a field, by which its levels are put 0.34 eV lower at the interface than in its middle. The values are less sure for that.", "In r²SCAN's narrower gaps the two crystals' bands overlap, so charge that passes between them may make the offsets too small."]}, "run_times": ["structure search with the learned potential PET-MAD and D3 (132 atoms): 308 s on 16 vCPUs (Intel Xeon).", "r²SCAN+rVV10 potentials and edges of a bulk crystal in our DFT code, 2 runs (12 to 24 atoms): 7 to 18 s each on 16 vCPUs (AMD EPYC).", "HSE06 band edges of a bulk crystal in our DFT code (24 atoms): 15 s on 60 vCPUs (AMD EPYC).", "HSE06 band edges of a bulk crystal in our DFT code (12 atoms): 13 s on 16 vCPUs (AMD EPYC).", "r²SCAN+rVV10 relaxation of a slab in our DFT code, 3 runs (36 to 132 atoms): 92 to 2,844 s each on 16 vCPUs (Intel Xeon).", "r²SCAN+rVV10 single point of a slab in our DFT code, 3 runs (36 to 132 atoms): 25 to 424 s each on 16 vCPUs (Intel Xeon)."]}